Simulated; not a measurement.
{"formula": "NaLiGd2F8", "space_group": "Cmcm", "property": "magnetic ground state among collinear orders", "method": {"name": "r²SCAN", "program": "dft", "known_error": "On compounds whose moments are Gd's in our tests, it told rightly whether a magnet has a net moment or is an antiferromagnet in 74 of 88, and gave a net moment to 14 of the 68 antiferromagnets. Its competing phases and elements may have used any of our builds. Put on one zero, their energies agreed within 0.13 meV per atom in nine of ten, but about one magnetic run in fifty ended in another state."}, "notes": ["The moments are spins alone, and a site's is that within a sphere whose radius is about 0.4 of its atom's shortest bond.", "The gap of a halide in r²SCAN is typically 25 to 35% too narrow, by our tests."], "caution": "Some of these results are doubtful; see the notes after them.", "structure": {"cell": {"a": 10.607, "b": 8.391, "c": 7.109}, "sites": [["Na", "4c", 0, 0.3355, 0.25], ["Li", "4a", 0, 0, 0], ["Gd", "8g", 0.1858, 0.7341, 0.25], ["F", "4c", 0, 0.6024, 0.25], ["F", "4c", 0, 0.912, 0.25], ["F", "8g", 0.2155, 0.4687, 0.25], ["F", "16h", 0.1363, 0.1973, 0.0522]], "relaxed_in": "r²SCAN", "starting_structure": "a guess, made by putting other elements into another crystal's structure, and relaxing or resizing it with learned potentials"}, "values": {"magnetic_order": "antiferromagnetic", "kind_of_order_is_decided_in_this_method": false, "net_moment_μB_per_formula_unit": 0.0, "site_moments_μB": {"Gd": [6.85, -6.85]}, "list_of_orders": [{"order": "spins opposed in all of the Gd–Gd pairs at 3.82 Å, none at 3.94 Å and all at 4.41 Å", "energy_meV_per_magnetic_atom": -0.3}, {"order": "spins opposed in half of the Gd–Gd pairs at 3.82 Å, none at 3.94 Å and all at 4.41 Å", "energy_meV_per_magnetic_atom": -0.2}, {"order": "the ground state's order (spins opposed in all of the Gd–Gd pairs at 3.82 Å, all at 3.94 Å and all at 4.41 Å)", "energy_meV_per_magnetic_atom": -0.2}, {"order": "spins opposed in none of the Gd–Gd pairs at 3.82 Å, none at 3.94 Å and all at 4.41 Å", "energy_meV_per_magnetic_atom": -0.2}, {"order": "parallel spins", "energy_meV_per_magnetic_atom": 0}]}, "ground_state": {"method": "r²SCAN", "program": "dft", "energy_above_hull_meV_per_atom": 24}, "notes_on_the_results": {"notes": ["By their coarse meshes of k-points, the list's energies can be several meV off.", "The lowest orders that were compared lie within 1 meV per magnetic atom of each other, so in this method the crystal would order only below about 10 K, if at all, unless other pairs of spins couple more strongly.", "The magnetic order is undecided, since the lowest states are too close to rank with confidence. One of them has a net moment of 7.0 μB per formula unit, and the values are for another. Spins are opposed in all of the Gd–Gd pairs at 3.82 Å and in all at 3.94 Å. The spins form alternating (111) layers, 1.8 to 3.0 Å apart. The pairs that F bridges at over 140° are Gd–F–Gd at 4.41 Å (160°), all opposed.", "This is the lowest state found from 13 collinear starts. The list's distances and energies, per Gd, are from rougher runs with fewer k-points, on the structure relaxed from parallel spins. With the full k-points, and relaxed only where that promised a gain, this state lies 0.2 meV per Gd below parallel spins. Relaxing this order promised next to no gain, so its structure is the one to which the parallel start relaxed. The order that is lowest in the list has no final run to set against this one, so the pattern of the opposed spins is in doubt. The gap depends on the order: in r²SCAN and on the same k-points, another state, with a net moment of 7.0 μB per formula unit, has a gap that is 0.10 eV narrower. In the rougher runs, an opposed order at −0.2 meV per Gd has a gap in r²SCAN that is 0.16 eV wider than parallel spins'. The list leaves out further states, from −0.1 up."]}}